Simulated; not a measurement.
{"property": "nucleation of a metal on a surface: a small cluster, flat against heaped", "metal": "Au", "atoms": 6, "substrate": "graphene", "series": ["Au clusters on graphene, by the number of atoms", "Clusters of 6 atoms on graphene, by the metal", "Clusters of 6 Au atoms, by the substrate"], "slab": "It's one free-standing layer. Its cell has 50 atoms.", "method": "Plane-wave PAW DFT, with a dipole correction, a 4×4 k-mesh and 0.05 eV of Gaussian smearing, from which the energies are extrapolated to none. r²SCAN+rVV10 (cutoff 450 eV) chose the structures. PBEsol (420 eV) and rev-vdW-DF2 (420 eV) relaxed those again wherever they give a value, with no wider search. Each of these has its own lattice constant. In the DFT code each final energy had a search for lower electronic states with collinear spins, which doesn't try every magnetic order. There is no spin–orbit, zero-point or thermal term, and no vibrations were calculated. The free atom is in each method's lowest state, which needn't be the real atom's.", "search": "The learned potentials PET-MAD-S v1.6.0 and PET-OMat-S v1.0.0 (with D3) and a third one relaxed 510 random, grown and altered starts, and any that split or came within 4.3 Å of its periodic image was dropped. r²SCAN+rVV10 at 450 eV on a 2×2 k-mesh shifted off Γ began to relax 20 of their low structures, and went on with 8, of which 4 had the full settings. A potential also chose some of the relaxations' steps, but every structure here ends on DFT's own forces (at most 0.06 eV/Å, or 0.08 in the other relaxed methods).", "definitions": "A cluster is heaped if an atom sits on top of others, or stands over 1.2 Å above one and clearly further from the slab, so an upright one counts. Any other is called flat, and can be tilted, puckered or even three-dimensional. Either may be a saddle. One under which a bond of the slab has parted counts apart, as reacted. Reactions, alloying and defects weren't searched for. But for their difference, the energies are of the lower of flat and heaped, and a positive binding is a gain.", "known_errors": "This method missed our own marks against measurements. In r²SCAN+rVV10, dimers' binding on metals had a median error of 47% (0.09 eV; always guessing the measured median gives 34%), too strong in 6 of 14, with the right sign in 10 of 11 changes over 0.1 eV. Lone atoms' binding, nearly all on metals, had a median error of 26% (0.53 eV; always guessing the measured median gives 15%), too strong in 21 of 26, with the right sign in 48 of 62 changes over 0.1 eV. Whether the flat cluster of six is the lower gave the observed wetting in 50 of 59 pairs, and wrongly said 'wets' in 9 and 'does not wet' in 0, while guessing that metals alone are wetted gets 50. No nitride, silica or passivated face was among these. A search of twice the effort from another seed, on 25 random pairs of this sort, ended over 0.1 eV lower for 8 of 129 structures and as much higher for 1 (by at most 1.2 eV, or 11% of that one's binding against free atoms). It found 6 forms that the first hadn't, and missed 3. With a denser mesh (and a metal one layer thicker) or a wider sheet, the binding per atom of 12 clusters of four against free atoms moved by at most 0.09 eV (2%). Heaped less flat moved by at most 0.11 eV (10% of its mean size), but for one case whose new search missed the lowest heap, by 2.0 eV.", "doubts": ["Some of these results are doubtful; see the notes after them."], "energies_eV": {"heaped less flat, for the whole cluster (positive if flat is lower)": {"r²SCAN+rVV10": 0.22, "PBEsol": -0.13, "rev-vdW-DF2": 0.21}, "binding per atom, against lone adatoms": {"r²SCAN+rVV10": 1.85, "PBEsol": 1.88, "rev-vdW-DF2": 1.74}, "binding of the last atom, against a lone adatom": {"r²SCAN+rVV10": 3.1, "PBEsol": 2.73, "rev-vdW-DF2": 2.89}, "energy per atom over the bulk metal": {"r²SCAN+rVV10": 1.47, "PBEsol": 1.45, "rev-vdW-DF2": 1.25}, "binding per atom, against free atoms": {"r²SCAN+rVV10": 2.35, "PBEsol": 2.29, "rev-vdW-DF2": 2.12}, "binding against two clusters, of 4 and 2 atoms": {"r²SCAN+rVV10": 2.5, "PBEsol": 2.17, "rev-vdW-DF2": 2.14}, "binding against two clusters, of 3 and 3 atoms": {"r²SCAN+rVV10": 3.73, "PBEsol": 3.3, "rev-vdW-DF2": 3.43}}, "agreement_on_the_sign": {"heaped less flat, for the whole cluster (positive if flat is lower)": "the methods disagree", "binding per atom, against lone adatoms": "all 3 methods agree"}, "structures_in_r²SCAN+rVV10": {"surface_cell_ang": [[12.27, 0.0], [6.14, 10.63]], "flat": {"shape": "planar", "raised_atoms": 0, "distances_between_neighbours_ang": [2.6, 2.6, 2.6, 2.6, 2.6, 2.6, 2.76, 2.76, 2.76], "each_atom's_nearest_in_the_slab_ang": ["C 3.41", "C 3.41", "C 3.32", "C 3.41", "C 3.32", "C 3.32"], "heights_over_the_clean_slab's_highest_atom_but_H_ang": [3.26, 3.26, 3.17, 3.26, 3.17, 3.17], "largest_move_of_a_slab_atom_but_H_ang": 0.06, "bader_charge_e": 0.0, "atoms'_Hirshfeld_moments_muB": [0.0, 0.0, 0.0, 0.0, 0.0, 0.0], "moment_of_the_cell_muB": 0.0, "work_function_eV": 4.66, "binding_within_the_cluster_lifted_off_and_frozen_eV": 12.88, "binding_of_that_frozen_cluster_to_the_slab_eV": 1.19, "distance_to_its_periodic_image_ang": 7.7, "atoms_from_its_middle_ang": ["Au 1.59 0.00 0.04", "Au -0.80 -1.38 0.04", "Au -2.99 0.00 -0.04", "Au -0.79 1.38 0.04", "Au 1.50 2.59 -0.04", "Au 1.49 -2.59 -0.04"], "nearest_slab_atoms_ang": ["C 2.45 2.84 -3.22", "C -3.68 -0.70 -3.22", "C 1.22 -3.54 -3.22", "C 2.45 -2.83 -3.22", "C -3.68 0.72 -3.22", "C 1.22 3.55 -3.22", "C 0.00 1.42 -3.28", "C -1.23 0.71 -3.28", "C 1.22 -0.70 -3.28", "C 0.00 -1.41 -3.28", "C -1.23 -0.70 -3.28", "C 1.22 0.71 -3.28", "C 2.45 1.42 -3.24", "C -2.46 -1.41 -3.24", "C -2.46 1.42 -3.24", "C 0.00 2.84 -3.24", "C 0.00 -2.83 -3.24", "C 2.45 -1.41 -3.24"]}, "heaped": {"shape": "planar", "raised_atoms": 3, "distances_between_neighbours_ang": [2.59, 2.59, 2.59, 2.6, 2.61, 2.62, 2.71, 2.71, 2.82], "each_atom's_nearest_in_the_slab_ang": ["C 2.89, C 3.11, C 3.16", "C 5.26", "C 7.40", "C 5.18", "C 2.97, C 2.97, C 3.41, C 3.41", "C 2.80, C 3.02, C 3.15"], "heights_over_the_clean_slab's_highest_atom_but_H_ang": [2.85, 5.13, 7.28, 5.09, 2.8, 2.78], "largest_move_of_a_slab_atom_but_H_ang": 0.08, "bader_charge_e": -0.05, "atoms'_Hirshfeld_moments_muB": [0.0, 0.0, 0.0, 0.0, 0.0, 0.0], "moment_of_the_cell_muB": 0.0, "work_function_eV": 4.91, "binding_within_the_cluster_lifted_off_and_frozen_eV": 12.87, "binding_of_that_frozen_cluster_to_the_slab_eV": 0.98, "distance_to_its_periodic_image_ang": 7.2, "atoms_from_its_middle_ang": ["Au 2.61 -0.35 -1.47", "Au 1.37 -0.27 0.81", "Au -0.07 -0.15 2.96", "Au -1.41 0.20 0.77", "Au 0.04 0.10 -1.52", "Au -2.55 0.48 -1.54"], "nearest_slab_atoms_ang": ["C -3.01 0.49 -4.31", "C 3.12 -0.22 -4.31", "C 0.67 -0.22 -4.41", "C -0.56 0.49 -4.41", "C -1.78 -0.22 -4.38", "C 1.90 0.50 -4.38", "C -3.01 1.91 -4.31", "C 3.12 -1.64 -4.31", "C -4.24 -0.22 -4.28"]}}, "lone_adatom": {"binding_against_the_free_atom_eV": {"r²SCAN+rVV10": 0.5, "PBEsol": 0.41, "rev-vdW-DF2": 0.38}, "in_r²SCAN+rVV10": {"each_atom's_nearest_in_the_slab_ang": ["C 2.35"], "heights_over_the_clean_slab's_highest_atom_but_H_ang": [2.49], "largest_move_of_a_slab_atom_but_H_ang": 0.14, "bader_charge_e": -0.07, "atoms'_Hirshfeld_moments_muB": [-0.8], "moment_of_the_cell_muB": -1.0, "work_function_eV": 4.75}}, "free_atom's_unpaired_electrons": {"r²SCAN+rVV10": 1.0, "PBEsol": 1.0, "rev-vdW-DF2": 1.0}, "bulk_metal_cohesive_energy_eV": {"r²SCAN+rVV10": 3.82, "PBEsol": 3.73, "rev-vdW-DF2": 3.37}, "clean_slab_in_r²SCAN+rVV10": {"work_function_eV": 4.27}, "other_runs": "Those of the lone adatom, the clean slab and the other references are in this pair's record of two atoms, and each smaller cluster's in its own.", "notes_on_the_results": {"doubts": ["With 5 Au a learned potential gave a lower structure that came too near its periodic image, such as an endless chain, so a larger cell may hold a lower and longer shape.", "The program questioned the state or energy of the flat cluster of 5 in PBEsol (unconfirmed_state)."]}, "run_times": ["relaxations with a learned potential, and not DFT, 5 runs (56 atoms): 1 to 29 s each on one shared H100.", "search for a cluster's structures on the learned potential PET-MAD-S v1.6.0 (56 atoms): 399 s on 8 vCPUs (AMD EPYC).", "search for a cluster's structures on the learned potential PET-OMat-S v1.0.0 (56 atoms): 345 s on 8 vCPUs (AMD EPYC).", "r²SCAN+rVV10 points of a first look at a cluster, in the DFT code, 9 runs (56 atoms): 62 to 94 s each on 8 vCPUs (AMD EPYC).", "r²SCAN+rVV10 points of a first look at a cluster (first steps chosen on PET-MAD-S v1.6.0, corrected to them), in the DFT code, 7 runs (56 atoms): 75 to 121 s each on 8 vCPUs (AMD EPYC).", "r²SCAN+rVV10 points of a first look at a cluster (first steps chosen on PET-OMat-S v1.0.0, corrected to them), in the DFT code, 4 runs (56 atoms): 75 to 136 s each on 8 vCPUs (AMD EPYC, Intel Xeon).", "r²SCAN+rVV10 points that relax a cluster, in the DFT code, 3 runs (56 atoms): 16 to 32 s each on 8 vCPUs (AMD EPYC).", "r²SCAN+rVV10 points that relax a cluster (first steps chosen on PET-OMat-S v1.0.0, corrected to them), in the DFT code (56 atoms): 26 s on 8 vCPUs (AMD EPYC).", "r²SCAN+rVV10 points that relax a cluster (first steps chosen on PET-MAD-S v1.6.0, corrected to them), in the DFT code, 2 runs (56 atoms): 45 to 61 s each on 8 vCPUs (AMD EPYC).", "r²SCAN+rVV10 points that relax a cluster, with the search for lower states, in the DFT code, 3 runs (56 atoms): 268 to 342 s each on 16 vCPUs (AMD EPYC, Intel Xeon).", "r²SCAN+rVV10 points that relax a cluster, with the search for lower states (first steps chosen on PET-MAD-S v1.6.0, corrected to them), in the DFT code (56 atoms): 286 s on 16 vCPUs (AMD EPYC).", "PBEsol points that relax a cluster, with the search for lower states, in the DFT code (56 atoms): 105 s on 16 vCPUs (AMD EPYC).", "rev-vdW-DF2 points that relax a cluster, with the search for lower states, in the DFT code (56 atoms): 133 s on 16 vCPUs (AMD EPYC).", "r²SCAN+rVV10 single points of a cluster lifted off its slab, with the search for lower states, in the DFT code, 2 runs (6 atoms): 35 to 63 s each on 8 vCPUs (AMD EPYC).", "PBEsol points that relax a cluster, with the search for lower states (first steps chosen on PET-MAD-S v1.6.0, corrected to them), in the DFT code (56 atoms): 112 s on 16 vCPUs (AMD EPYC).", "rev-vdW-DF2 points that relax a cluster, with the search for lower states (first steps chosen on PET-MAD-S v1.6.0, corrected to them), in the DFT code (56 atoms): 169 s on 16 vCPUs (AMD EPYC)."]}